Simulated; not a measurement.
{"material": "Fm-3m Pt(100) on P2₁/c CaTiSiO₅(100)", "family": "metals on semiconductors and insulators", "design": {"substrate": "CaTiSiO5", "film": "Pt", "fit": 1}, "method": "One abrupt interface between two stoichiometric slabs in vacuum, at 0 K, with the film strained to the substrate. Indices are on the axes of each space group's standard setting. Each crystal was relaxed beforehand in r²SCAN+rVV10 in VASP. The learned potential PET-MAD ranked its faces and endings, and with D3 chose the arrangement, and but for magnetic metals and some other magnets set the film's thinning and inner displacements and each slab's far face, which DFT holds as they are. r²SCAN+rVV10 in our DFT code (PAW, 480 eV, dipole correction) relaxed up to 6 Å on each side of the interface, and the same atoms of each slab alone, for up to three pairs of endings. The values are those of the pair with the highest work of separation less the cost of its two cuts, which is the potential's less what the bare slabs gain in DFT. Band edges are those of the unstrained bulk crystals in HSE06, plus any spin–orbit shift from r²SCAN in VASP, lined up by the atoms' potentials in each slab's middle, and followed to the interface along any field there.", "check_against_measurements": {"summary": "The barriers were compared with published measurements on 249 pairs, whatever face was measured and with a pair's two barriers related by its measured gap, and were 0.45 eV off for electrons and 0.53 for holes (root mean square), with the largest misses on wide gaps. Their differences between two substrates under one metal beat predicting none, though for electrons only narrowly without the gaps of over 5 eV, but those between two metals on one substrate didn't: they were 0.44 eV off against 0.38, though 70% of those measured at 0.2 eV or more had the right sign. The works were compared with those of 62 pairs, mostly from liquid drops on ceramics or glass and then raised by 28% (the median by which the solid metals' calculated surface energies exceed their liquids' measured surface tensions), and were 0.76 J/m² too high on average, most of all on nitrides, SiC and diamond, and their differences were worse than predicting none (1.04 against 0.54 J/m²). The dipole is unchecked. Where two metals' barriers were calculated to differ by 0.65 eV or more, the measured difference was typically a third of that, so a ranking of metals is the calculation's, and may not hold in real contacts. The 25 electron barriers that were calculated at 0.6 eV or less, with 1.5 eV or more for holes, were 0.5 eV too low on average. About a fifth of the library was added after this comparison: most of its magnets, ordered alloys and semimetals, every crystal of over 24 atoms, and those with Pr, Nd or a noble gas. Eleven electron barriers with those metals, seven of them Cr's, were then 0.77 eV off, or 0.43 without Cr on BN, which was 2.2 eV too low. Three more were stopped unfinished.", "properties": {"electron barrier": {"bar": "missed, with an error in a change of substrate of 0.63 eV, against a bar of 0.40 and 1.31 for predicting no change", "least_change_taken_as_resolved": "0.65 eV"}, "hole barrier": {"bar": "missed, with an error in a change of substrate of 0.80 eV, against a bar of 0.40 and 1.71 for predicting no change", "least_change_taken_as_resolved": "0.8 eV"}}, "failed": {"a barrier's change between two metals on one substrate": "an error of 0.44 eV, against a bar of 0.40 and 0.38 for predicting no change", "work of separation": "an error in a change of 1.04 J/m², against a bar of 0.45 and 0.54 for predicting no change"}}, "known_limit": "Against measurements of liquid metals on crystals with a gap, this method's works of separation did worse than predicting no change. They are those of ideal, clean faces, and can be many times the measured ones, above all on diamond, SiC and nitrides.", "warnings": ["Only those faces of CaTiSiO₅ that have small cells were tried, so it may have one of lower energy.", "Nothing tests how far the two crystals would react in time, or whether this interface could be grown. Other faces, endings or oxygen contents can give very different values."], "substrate": {"formula": "CaTiSiO5", "space_group": "P2_1/c", "lattice_lengths_A": [6.542, 8.702, 7.012], "face": "(100)", "cells_in_the_ending": 1, "outer_planes_before_relaxing": "O₂, O₂ at 0.5 Å, Ca₂Ti₂Si₂O₂ at 1.1 Å, O₂ at 1.7 Å", "on_the_relaxed_bare_face": "each element's outermost atom lies at a depth of 0.0 Å for O, 0.7 Å for Ca, 1.0 Å for Si and 1.0 Å for Ti", "hse06_gap_eV": 4.74, "r2scan_rvv10_gap_without_spin_orbit_coupling_eV": 3.5, "spin_orbit_coupling_included": false, "bare_ionisation_energy_eV": 8.18, "bare_electron_affinity_eV": 3.44}, "film": {"formula": "Pt", "space_group": "Fm-3m", "lattice_lengths_A": [3.935, 3.935, 3.935], "face": "(100)", "cells_in_the_ending": 1, "outer_planes_before_relaxing": "Pt, Pt at 2.0 Å", "note": "The lattice lengths are the unstrained crystal's, and the bare levels the strained film's.", "bare_work_function_eV": 5.83}, "fit": "16 cells of Pt(100) on 2 of CaTiSiO₅(100), with [05-3] along [01-1], in 122.0 Å² and 352 atoms; the film is strained by +1.5% and −2.9% in the plane and +1.4% along its normal", "values": {"electron_barrier_eV": 1.2, "hole_barrier_eV": 3.54, "work_of_separation_J_per_m2": 1.03, "shortest_distance_across_A": 2.07, "interface_dipole_eV": 1.19}, "standard_errors": {}, "definitions": {"electron_barrier_eV": "The substrate's conduction edge less the Fermi level.", "hole_barrier_eV": "The Fermi level less the substrate's valence edge.", "work_of_separation_J_per_m2": "The energy to part the interface into two relaxed slabs, with the film still strained.", "shortest_distance_across_A": "The shortest distance between an atom of the substrate and one of the film.", "interface_dipole_eV": "How far joining raises the film's levels against the substrate's, from where a common vacuum level puts them."}, "search": ["the learned potential PET-MAD, with D3's dispersion, relaxed 32 placings of 2 pairs of endings, and has a work of separation of 1.04 J/m² for this one", "CaTiSiO₅ ends, before relaxing and in one cell of its face, in O₂, O₂ at 0.5 Å, Ca₂Ti₂Si₂O₂ at 1.1 Å, O₂ at 1.7 Å"], "other_endings": ["in the same DFT with CaTiSiO₅ ending in another arrangement of the same planes, which ranks 0.00 J/m² behind: electron barrier 1.20 eV, hole barrier 3.54 eV, dipole +1.19 eV and work of separation 1.03 J/m², with a bare ionisation energy of 8.19 eV for CaTiSiO₅ and Pt–O nearest across (its joined cell's furthest atom, of O, moved 0.52 Å)", "another pair of endings ties with the first, in this ranking or in the potential's alone, so its values could have come first"], "bonding": "shortest distance across 2.07 Å (Pt–O, the film's atom first); contacts within 1.17 times their covalent radii and 0.7 Å of both atoms' shortest: Pt–O 5.7 per nm² at 2.07–2.28 Å, Pt–Ti 4.1 per nm² at 2.62–3.31 Å, Pt–Ca 4.1 per nm² at 2.95–3.43 Å", "structure": {"cell_A": [[7.012, 8.702, 0.0], [-7.012, 8.702, 0.0], [0.0, 0.0, 48.0]], "symbols": "O O O O O O Ca Ca Ti Ti Si Si O O O O O O O O Si Si Ti Ti Ca Ca O O O O O O O O O O O O Ca Ca Ti Ti Si Si O O O O O O O O Si Si Ca Ca Ti Ti O O O O O O O O O O O O Ca Ca Ti Ti Si Si O O O O O O O O Si Si Ca Ca Ti Ti O O O O O O O O O O O O Ca Ca Ti Ti Si Si O O O O O O O O Si Si Ca Ca Ti Ti O O O O O O O O O O O O Ca Ca Ti Ti Si Si O O O O O O O O Si Si Ti Ti Ca Ca O O O O O O O O O O O O Ca Ca Ti Ti Si Si O O O O O O O O Si Si Ca Ca Ti Ti O O O O O O O O O O O O Ca Ca Ti Ti Si Si O O O O O O O O Si Si Ca Ca Ti Ti O O O O O O O O O O O O Ca Ca Ti Ti Si Si O O O O O O O O Si Si Ca Ca Ti Ti O O O O O O Pt Pt Pt Pt Pt Pt Pt Pt Pt Pt Pt Pt Pt Pt Pt Pt Pt Pt Pt Pt Pt Pt Pt Pt Pt Pt Pt Pt Pt Pt Pt Pt Pt Pt Pt Pt Pt Pt Pt Pt Pt Pt Pt Pt Pt Pt Pt Pt Pt Pt Pt Pt Pt Pt Pt Pt Pt Pt Pt Pt Pt Pt Pt Pt Pt Pt Pt Pt Pt Pt Pt Pt Pt Pt Pt Pt Pt Pt Pt Pt Pt Pt Pt Pt Pt Pt Pt Pt Pt Pt Pt Pt Pt Pt Pt Pt", "substrate_atoms": 256, "positions_from_the_learned_potential_A": [[-3.3, 11.49, 6.67], [0.2, 1.56, 6.67], [2.37, 8.45, 7.11], [-1.14, 13.31, 7.11], [4.67, 7.09, 7.21], [1.17, 5.97, 7.21], [1.31, 3.52, 7.39], [-2.19, 9.53, 7.39], [2.82, 6.72, 7.73], [-0.68, 15.04, 7.73], [-2.48, 12.47, 7.62], [-5.99, 9.29, 7.62], [-0.06, 16.89, 8.23], [3.45, 4.87, 8.22], [-1.84, 11.48, 8.78], [-5.34, 10.28, 8.78], [-0.87, 14.65, 9.52], [2.63, 7.11, 9.52], [-2.52, 9.01, 9.94], [0.98, 4.04, 9.94], [-0.21, 13.61, 10.63], [3.29, 8.15, 10.63], [1.52, 2.19, 10.57], [-1.98, 10.86, 10.57], [3.28, 5.02, 10.62], [-0.23, 16.73, 10.62], [-0.25, 10.26, 10.66], [-3.76, 11.49, 10.66], [-4.94, 9.03, 11.23], [-1.43, 12.73, 11.23], [0.41, 5.95, 11.71], [3.92, 7.1, 11.71], [1.29, 2.75, 12.5], [-2.22, 10.3, 12.5], [6.66, 8.37, 12.99], [3.15, 4.68, 12.99], [1.95, 7.15, 13.6], [-1.55, 14.61, 13.6], [-1.54, 12.35, 13.6], [-5.05, 9.41, 13.6], [0.2, 6.53, 13.6], [3.71, 6.52, 13.6], [1.95, 3.76, 13.61], [-1.56, 9.3, 13.61], [4.26, 8.37, 14.22], [0.75, 4.68, 14.22], [-4.41, 11.45, 14.71], [-0.9, 10.3, 14.71], [3.49, 5.95, 15.49], [-0.02, 15.8, 15.49], [-5.18, 9.04, 15.98], [-1.67, 12.72, 15.98], [-2.87, 13.65, 16.6], [0.64, 8.11, 16.6], [0.62, 5.05, 16.6], [4.13, 8.0, 16.6], [-1.12, 10.87, 16.6], [-4.63, 10.88, 16.6], [-2.87, 10.26, 16.6], [0.63, 2.79, 16.6], [-0.56, 9.03, 17.22], [2.94, 4.02, 17.22], [-2.21, 14.65, 17.7], [1.3, 7.1, 17.7], [-1.33, 11.45, 18.49], [-4.84, 10.3, 18.49], [4.03, 8.37, 18.98], [0.53, 4.68, 18.98], [-0.67, 15.85, 19.59], [2.84, 5.91, 19.59], [2.85, 3.65, 19.59], [-0.66, 9.41, 19.59], [4.6, 6.53, 19.59], [1.09, 6.52, 19.59], [-0.67, 12.46, 19.6], [-4.18, 9.3, 19.6], [1.64, 8.37, 20.22], [-1.87, 13.39, 20.22], [-0.02, 11.45, 20.71], [-3.52, 10.3, 20.71], [0.87, 5.95, 21.48], [4.37, 7.1, 21.48], [-0.79, 9.04, 21.97], [2.72, 4.02, 21.97], [1.52, 4.95, 22.59], [5.03, 8.11, 22.59], [-2.0, 13.76, 22.6], [1.51, 8.0, 22.6], [-3.75, 10.87, 22.6], [-0.24, 10.88, 22.6], [-5.49, 10.26, 22.6], [-1.99, 11.5, 22.6], [-3.18, 9.03, 23.21], [0.32, 4.02, 23.21], [2.18, 5.95, 23.7], [5.69, 7.1, 23.7], [-3.94, 11.42, 24.54], [-0.46, 10.33, 24.52], [1.4, 8.39, 25.0], [-2.1, 13.34, 25.03], [3.71, 7.15, 25.56], [0.21, 5.92, 25.54], [0.19, 3.68, 25.56], [-3.3, 9.39, 25.59], [1.95, 6.51, 25.57], [-1.56, 15.23, 25.57], [-3.32, 12.45, 25.64], [0.18, 0.59, 25.59], [6.01, 8.39, 26.25], [2.48, 4.67, 26.25], [-2.78, 11.44, 26.84], [0.79, 1.67, 26.69], [-1.77, 14.66, 27.41], [1.74, 7.08, 27.43], [-3.46, 9.12, 28.05], [0.04, 3.96, 28.0], [-1.11, 13.65, 28.48], [2.42, 8.1, 28.5], [2.28, 5.07, 28.65], [5.69, 7.99, 28.7], [0.55, 2.05, 28.52], [-2.92, 10.95, 28.7], [-1.17, 10.34, 29.04], [-4.74, 11.43, 29.0], [-6.03, 8.94, 28.89], [-2.42, 12.85, 29.1], [-0.25, 14.7, 29.38], [3.28, 7.07, 29.43], [3.71, 11.49, 6.67], [0.2, 10.26, 6.67], [-4.65, 8.45, 7.11], [-1.14, 4.6, 7.11], [-2.34, 7.09, 7.21], [1.17, 14.67, 7.21], [1.31, 12.22, 7.39], [4.82, 9.53, 7.39], [-4.19, 6.72, 7.73], [-0.68, 6.34, 7.73], [-2.48, 3.77, 7.62], [1.03, 9.29, 7.62], [-0.06, 8.19, 8.23], [-3.56, 4.87, 8.22], [-1.84, 2.78, 8.78], [1.67, 10.28, 8.78], [-0.87, 5.95, 9.52], [-4.38, 7.11, 9.52], [4.49, 9.01, 9.94], [0.98, 12.74, 9.94], [-0.21, 4.91, 10.63], [-3.72, 8.15, 10.63], [1.52, 10.89, 10.57], [5.03, 10.86, 10.57], [-3.73, 5.02, 10.62], [-0.23, 8.03, 10.62], [-0.25, 1.56, 10.66], [3.25, 11.49, 10.66], [2.07, 9.03, 11.23], [-1.43, 4.02, 11.23], [0.41, 14.65, 11.71], [-3.09, 7.1, 11.71], [1.29, 11.45, 12.5], [4.8, 10.3, 12.5], [-0.36, 8.37, 12.99], [3.15, 13.38, 12.99], [-5.06, 7.15, 13.6], [-1.55, 5.91, 13.6], [-1.54, 3.65, 13.6], [1.97, 9.41, 13.6], [0.2, 15.23, 13.6], [-3.3, 6.52, 13.6], [1.95, 12.46, 13.61], [5.46, 9.3, 13.61], [-2.76, 8.37, 14.22], [0.75, 13.39, 14.22], [2.6, 11.45, 14.71], [-0.9, 1.6, 14.71], [-3.52, 5.95, 15.49], [-0.02, 7.1, 15.49], [1.84, 9.04, 15.98], [-1.67, 4.02, 15.98], [-2.87, 4.95, 16.6], [-6.38, 8.11, 16.6], [0.62, 13.76, 16.6], [-2.89, 8.0, 16.6], [-1.12, 2.17, 16.6], [2.38, 10.88, 16.6], [4.14, 10.26, 16.6], [0.63, 11.5, 16.6], [6.45, 9.03, 17.22], [2.94, 12.72, 17.22], [-2.21, 5.95, 17.7], [-5.72, 7.1, 17.7], [-1.33, 2.75, 18.49], [2.17, 10.3, 18.49], [-2.98, 8.37, 18.98], [0.53, 13.38, 18.98], [-0.67, 7.15, 19.59], [-4.17, 5.91, 19.59], [2.85, 12.35, 19.59], [6.36, 9.41, 19.59], [-2.42, 6.53, 19.59], [1.09, 15.22, 19.59], [-0.67, 3.76, 19.6], [2.83, 9.3, 19.6], [-5.38, 8.37, 20.22], [-1.87, 4.68, 20.22], [-0.02, 2.75, 20.71], [3.49, 10.3, 20.71], [0.87, 14.66, 21.48], [-2.64, 7.1, 21.48], [6.23, 9.04, 21.97], [2.72, 12.72, 21.97], [1.52, 13.65, 22.59], [-1.98, 8.11, 22.59], [-2.0, 5.05, 22.6], [-5.51, 8.0, 22.6], [3.27, 10.87, 22.6], [-0.24, 2.18, 22.6], [1.52, 10.26, 22.6], [-1.99, 2.79, 22.6], [3.83, 9.03, 23.21], [0.32, 12.72, 23.21], [2.18, 14.65, 23.7], [-1.32, 7.1, 23.7], [3.03, 11.46, 24.5], [-0.49, 1.61, 24.5], [-5.61, 8.4, 25.0], [-2.1, 4.68, 25.04], [-3.28, 7.14, 25.54], [0.21, 14.61, 25.57], [0.25, 12.37, 25.54], [3.75, 9.39, 25.55], [-5.05, 6.51, 25.57], [-1.55, 6.55, 25.59], [3.68, 12.47, 25.6], [0.18, 9.29, 25.59], [-1.03, 8.4, 26.24], [2.48, 13.37, 26.25], [4.29, 11.42, 26.71], [0.78, 10.28, 26.76], [-1.64, 6.07, 27.5], [-5.16, 7.07, 27.38], [3.51, 9.16, 27.94], [-0.01, 12.57, 27.93], [-1.12, 4.96, 28.58], [-4.68, 8.12, 28.52], [2.14, 13.82, 28.75], [-1.18, 8.02, 28.69], [0.63, 10.8, 28.57], [4.1, 11.05, 28.56], [-1.23, 1.64, 28.82], [2.28, 11.48, 28.88], [1.11, 8.9, 29.11], [-2.48, 4.14, 28.97], [-0.38, 5.87, 29.73], [-4.14, 7.12, 29.67], [1.85, 14.3, 41.33], [-0.12, 14.57, 39.39], [1.86, 14.29, 37.4], [-0.12, 14.51, 35.41], [1.79, 14.24, 33.47], [-0.05, 14.5, 31.42], [-2.97, 7.23, 41.33], [-4.94, 7.5, 39.39], [-2.96, 7.22, 37.4], [-4.94, 7.5, 35.41], [-2.98, 7.28, 33.47], [-5.01, 7.56, 31.52], [-0.78, 8.86, 41.33], [-2.75, 9.13, 39.39], [-0.77, 8.86, 37.4], [-2.78, 9.17, 35.4], [-0.83, 8.93, 33.36], [-2.83, 9.23, 31.44], [1.42, 10.49, 41.33], [-0.55, 10.76, 39.39], [1.42, 10.49, 37.4], [-0.61, 10.76, 35.4], [1.36, 10.45, 33.45], [-0.73, 11.01, 31.17], [3.61, 12.12, 41.33], [1.64, 12.39, 39.39], [3.61, 12.12, 37.4], [1.61, 12.35, 35.44], [3.57, 12.08, 33.51], [1.67, 12.31, 31.49], [-1.21, 5.05, 41.33], [-3.18, 5.32, 39.39], [-1.21, 5.05, 37.4], [-3.2, 5.32, 35.44], [-1.2, 5.08, 33.48], [-3.2, 5.28, 31.66], [0.98, 6.68, 41.33], [-0.99, 6.95, 39.39], [0.98, 6.68, 37.4], [-1.0, 6.97, 35.42], [0.95, 6.79, 33.39], [-1.13, 7.09, 31.5], [3.17, 8.31, 41.33], [1.2, 8.58, 39.39], [3.17, 8.31, 37.4], [1.18, 8.6, 35.44], [3.13, 8.35, 33.49], [1.05, 8.93, 31.31], [5.36, 9.94, 41.33], [3.39, 10.22, 39.39], [5.36, 9.94, 37.4], [3.41, 10.2, 35.45], [5.38, 9.96, 33.51], [3.46, 10.2, 31.45], [0.54, 2.87, 41.33], [-1.43, 3.15, 39.39], [0.54, 2.87, 37.4], [-1.42, 3.15, 35.45], [0.56, 2.94, 33.4], [-1.46, 3.15, 31.56], [2.73, 4.51, 41.33], [0.76, 4.78, 39.39], [2.73, 4.5, 37.4], [0.76, 4.8, 35.4], [2.65, 4.63, 33.29], [0.71, 4.78, 31.38], [4.92, 6.14, 41.33], [2.95, 6.41, 39.39], [4.93, 6.14, 37.4], [2.95, 6.41, 35.42], [-2.09, 14.77, 33.44], [2.77, 6.62, 31.4], [0.1, 16.47, 41.33], [5.14, 8.04, 39.39], [0.1, 16.47, 37.4], [5.18, 8.0, 35.41], [0.16, 16.43, 33.43], [5.14, 8.05, 31.65], [-4.72, 9.4, 41.33], [0.32, 0.97, 39.39], [-4.72, 9.4, 37.4], [0.34, 0.98, 35.42], [-4.75, 9.49, 33.41], [0.24, 1.03, 31.5], [-2.53, 11.03, 41.33], [-4.5, 11.3, 39.39], [-2.52, 11.03, 37.4], [-4.52, 11.35, 35.4], [-2.64, 11.14, 33.34], [-4.56, 11.32, 31.2], [-0.34, 12.66, 41.33], [-2.31, 12.94, 39.39], [-0.33, 12.66, 37.4], [-2.34, 12.92, 35.38], [-0.38, 12.56, 33.34], [-2.47, 13.15, 31.32]], "relaxed_positions_A": [[-3.3, 11.49, 6.67], [0.2, 1.56, 6.67], [2.37, 8.45, 7.11], [-1.14, 13.31, 7.11], [4.67, 7.09, 7.21], [1.17, 5.97, 7.21], [1.31, 3.52, 7.39], [-2.19, 9.53, 7.39], [2.82, 6.72, 7.73], [-0.68, 15.04, 7.73], [-2.48, 12.47, 7.62], [-5.99, 9.29, 7.62], [-0.06, 16.89, 8.23], [3.45, 4.87, 8.22], [-1.84, 11.48, 8.78], [-5.34, 10.28, 8.78], [-0.87, 14.65, 9.52], [2.63, 7.11, 9.52], [-2.52, 9.01, 9.94], [0.98, 4.04, 9.94], [-0.21, 13.61, 10.63], [3.29, 8.15, 10.63], [1.52, 2.19, 10.57], [-1.98, 10.86, 10.57], [3.28, 5.02, 10.62], [-0.23, 16.73, 10.62], [-0.25, 10.26, 10.66], [-3.76, 11.49, 10.66], [-4.94, 9.03, 11.23], [-1.43, 12.73, 11.23], [0.41, 5.95, 11.71], [3.92, 7.1, 11.71], [1.29, 2.75, 12.5], [-2.22, 10.3, 12.5], [6.66, 8.37, 12.99], [3.15, 4.68, 12.99], [1.95, 7.15, 13.6], [-1.55, 14.61, 13.6], [-1.54, 12.35, 13.6], [-5.05, 9.41, 13.6], [0.2, 6.53, 13.6], [3.71, 6.52, 13.6], [1.95, 3.76, 13.61], [-1.56, 9.3, 13.61], [4.26, 8.37, 14.22], [0.75, 4.68, 14.22], [-4.41, 11.45, 14.71], [-0.9, 10.3, 14.71], [3.49, 5.95, 15.49], [-0.02, 15.8, 15.49], [-5.18, 9.04, 15.98], [-1.67, 12.72, 15.98], [-2.87, 13.65, 16.6], [0.64, 8.11, 16.6], [0.62, 5.05, 16.6], [4.13, 8.0, 16.6], [-1.12, 10.87, 16.6], [-4.63, 10.88, 16.6], [-2.87, 10.26, 16.6], [0.63, 2.79, 16.6], [-0.56, 9.03, 17.22], [2.94, 4.02, 17.22], [-2.21, 14.65, 17.7], [1.3, 7.1, 17.7], [-1.33, 11.45, 18.49], [-4.84, 10.3, 18.49], [4.03, 8.37, 18.98], [0.53, 4.68, 18.98], [-0.67, 15.85, 19.59], [2.84, 5.91, 19.59], [2.85, 3.65, 19.59], [-0.66, 9.41, 19.59], [4.6, 6.53, 19.59], [1.09, 6.52, 19.59], [-0.67, 12.46, 19.6], [-4.18, 9.3, 19.6], [1.64, 8.37, 20.22], [-1.87, 13.39, 20.22], [-0.02, 11.45, 20.71], [-3.52, 10.3, 20.71], [0.87, 5.95, 21.48], [4.37, 7.1, 21.48], [-0.79, 9.04, 21.97], [2.72, 4.02, 21.97], [1.52, 4.95, 22.59], [5.03, 8.11, 22.59], [-2.0, 13.76, 22.6], [1.51, 8.0, 22.6], [-3.75, 10.87, 22.6], [-0.24, 10.88, 22.6], [-5.49, 10.26, 22.6], [-1.99, 11.5, 22.6], [-3.18, 9.03, 23.21], [0.32, 4.02, 23.21], [2.18, 5.95, 23.7], [5.69, 7.1, 23.7], [-3.94, 11.43, 24.5], [-0.45, 10.33, 24.5], [1.37, 8.37, 24.95], [-2.13, 13.35, 25.01], [3.71, 7.16, 25.56], [0.2, 5.91, 25.53], [0.13, 3.68, 25.58], [-3.32, 9.39, 25.6], [1.94, 6.53, 25.58], [-1.56, 15.23, 25.59], [-3.35, 12.46, 25.62], [0.18, 0.59, 25.58], [6.01, 8.38, 26.24], [2.45, 4.68, 26.23], [-2.83, 11.45, 26.81], [0.83, 1.66, 26.67], [-1.79, 14.65, 27.41], [1.72, 7.11, 27.41], [-3.51, 9.11, 28.02], [0.05, 3.96, 28.01], [-1.12, 13.64, 28.48], [2.41, 8.09, 28.52], [2.23, 5.05, 28.64], [5.67, 7.99, 28.7], [0.54, 2.03, 28.51], [-2.91, 10.94, 28.67], [-1.22, 10.29, 28.78], [-4.75, 11.42, 29.07], [-6.05, 8.93, 28.91], [-2.4, 12.82, 29.14], [-0.25, 14.68, 29.38], [3.22, 7.0, 29.42], [3.71, 11.49, 6.67], [0.2, 10.26, 6.67], [-4.65, 8.45, 7.11], [-1.14, 4.6, 7.11], [-2.34, 7.09, 7.21], [1.17, 14.67, 7.21], [1.31, 12.22, 7.39], [4.82, 9.53, 7.39], [-4.19, 6.72, 7.73], [-0.68, 6.34, 7.73], [-2.48, 3.77, 7.62], [1.03, 9.29, 7.62], [-0.06, 8.19, 8.23], [-3.56, 4.87, 8.22], [-1.84, 2.78, 8.78], [1.67, 10.28, 8.78], [-0.87, 5.95, 9.52], [-4.38, 7.11, 9.52], [4.49, 9.01, 9.94], [0.98, 12.74, 9.94], [-0.21, 4.91, 10.63], [-3.72, 8.15, 10.63], [1.52, 10.89, 10.57], [5.03, 10.86, 10.57], [-3.73, 5.02, 10.62], [-0.23, 8.03, 10.62], [-0.25, 1.56, 10.66], [3.25, 11.49, 10.66], [2.07, 9.03, 11.23], [-1.43, 4.02, 11.23], [0.41, 14.65, 11.71], [-3.09, 7.1, 11.71], [1.29, 11.45, 12.5], [4.8, 10.3, 12.5], [-0.36, 8.37, 12.99], [3.15, 13.38, 12.99], [-5.06, 7.15, 13.6], [-1.55, 5.91, 13.6], [-1.54, 3.65, 13.6], [1.97, 9.41, 13.6], [0.2, 15.23, 13.6], [-3.3, 6.52, 13.6], [1.95, 12.46, 13.61], [5.46, 9.3, 13.61], [-2.76, 8.37, 14.22], [0.75, 13.39, 14.22], [2.6, 11.45, 14.71], [-0.9, 1.6, 14.71], [-3.52, 5.95, 15.49], [-0.02, 7.1, 15.49], [1.84, 9.04, 15.98], [-1.67, 4.02, 15.98], [-2.87, 4.95, 16.6], [-6.38, 8.11, 16.6], [0.62, 13.76, 16.6], [-2.89, 8.0, 16.6], [-1.12, 2.17, 16.6], [2.38, 10.88, 16.6], [4.14, 10.26, 16.6], [0.63, 11.5, 16.6], [6.45, 9.03, 17.22], [2.94, 12.72, 17.22], [-2.21, 5.95, 17.7], [-5.72, 7.1, 17.7], [-1.33, 2.75, 18.49], [2.17, 10.3, 18.49], [-2.98, 8.37, 18.98], [0.53, 13.38, 18.98], [-0.67, 7.15, 19.59], [-4.17, 5.91, 19.59], [2.85, 12.35, 19.59], [6.36, 9.41, 19.59], [-2.42, 6.53, 19.59], [1.09, 15.22, 19.59], [-0.67, 3.76, 19.6], [2.83, 9.3, 19.6], [-5.38, 8.37, 20.22], [-1.87, 4.68, 20.22], [-0.02, 2.75, 20.71], [3.49, 10.3, 20.71], [0.87, 14.66, 21.48], [-2.64, 7.1, 21.48], [6.23, 9.04, 21.97], [2.72, 12.72, 21.97], [1.52, 13.65, 22.59], [-1.98, 8.11, 22.59], [-2.0, 5.05, 22.6], [-5.51, 8.0, 22.6], [3.27, 10.87, 22.6], [-0.24, 2.18, 22.6], [1.52, 10.26, 22.6], [-1.99, 2.79, 22.6], [3.83, 9.03, 23.21], [0.32, 12.72, 23.21], [2.18, 14.65, 23.7], [-1.32, 7.1, 23.7], [3.05, 11.46, 24.49], [-0.47, 1.6, 24.49], [-5.61, 8.39, 24.98], [-2.12, 4.67, 25.03], [-3.3, 7.14, 25.54], [0.2, 14.6, 25.55], [0.27, 12.35, 25.56], [3.74, 9.43, 25.62], [-5.06, 6.49, 25.58], [-1.56, 6.54, 25.61], [3.69, 12.44, 25.64], [0.17, 9.27, 25.58], [-1.04, 8.4, 26.23], [2.46, 13.37, 26.23], [4.28, 11.43, 26.76], [0.82, 10.25, 26.73], [-1.66, 6.04, 27.5], [-5.2, 7.06, 27.37], [3.53, 9.14, 27.99], [-0.03, 12.57, 27.91], [-1.11, 4.96, 28.6], [-4.7, 8.11, 28.51], [2.12, 13.8, 28.71], [-1.23, 8.01, 28.68], [0.61, 10.76, 28.55], [4.06, 11.0, 28.81], [-1.2, 1.63, 28.77], [2.23, 11.52, 28.78], [1.1, 8.9, 29.13], [-2.45, 4.14, 29.06], [-0.32, 5.9, 29.7], [-4.14, 7.09, 29.64], [1.87, 14.36, 41.33], [-0.1, 14.63, 39.39], [1.88, 14.36, 37.41], [-0.1, 14.62, 35.44], [1.87, 14.35, 33.49], [0.0, 14.63, 31.43], [-2.95, 7.29, 41.33], [-4.92, 7.56, 39.39], [-2.94, 7.29, 37.41], [-4.89, 7.58, 35.43], [-2.92, 7.32, 33.48], [-4.9, 7.64, 31.52], [-0.76, 8.93, 41.33], [-2.73, 9.2, 39.39], [-0.75, 8.92, 37.41], [-2.71, 9.22, 35.41], [-0.72, 8.93, 33.42], [-2.67, 9.26, 31.46], [1.43, 10.56, 41.33], [-0.54, 10.83, 39.39], [1.44, 10.56, 37.41], [-0.55, 10.82, 35.42], [1.46, 10.53, 33.46], [-0.45, 10.85, 31.41], [3.62, 12.19, 41.33], [1.66, 12.46, 39.39], [3.63, 12.19, 37.41], [1.64, 12.44, 35.43], [3.64, 12.14, 33.5], [1.72, 12.44, 31.54], [-1.2, 5.12, 41.33], [-3.17, 5.39, 39.39], [-1.19, 5.12, 37.41], [-3.17, 5.39, 35.45], [-1.15, 5.12, 33.5], [-3.12, 5.33, 31.63], [1.0, 6.75, 41.33], [-0.97, 7.02, 39.39], [1.0, 6.75, 37.41], [-0.96, 7.03, 35.43], [1.03, 6.78, 33.41], [-1.04, 7.09, 31.48], [3.19, 8.38, 41.33], [1.22, 8.65, 39.39], [3.19, 8.38, 37.41], [1.22, 8.65, 35.44], [3.18, 8.4, 33.44], [1.28, 8.75, 31.4], [5.38, 10.01, 41.33], [3.41, 10.28, 39.39], [5.38, 10.01, 37.41], [3.42, 10.27, 35.45], [5.4, 10.02, 33.51], [3.54, 10.3, 31.28], [0.56, 2.94, 41.33], [-1.41, 3.21, 39.39], [0.56, 2.94, 37.41], [-1.4, 3.21, 35.46], [0.62, 2.95, 33.46], [-1.37, 3.2, 31.57], [2.75, 4.57, 41.33], [0.78, 4.85, 39.39], [2.75, 4.57, 37.41], [0.8, 4.85, 35.41], [2.75, 4.62, 33.36], [0.84, 4.79, 31.45], [4.94, 6.21, 41.33], [2.97, 6.48, 39.39], [4.94, 6.2, 37.41], [2.98, 6.47, 35.44], [-2.05, 14.87, 33.45], [3.03, 6.44, 31.41], [0.12, 16.54, 41.33], [5.16, 8.11, 39.39], [0.12, 16.54, 37.41], [5.18, 8.1, 35.4], [0.2, 16.51, 33.46], [5.19, 8.14, 31.64], [-4.7, 9.47, 41.33], [0.34, 1.04, 39.39], [-4.7, 9.47, 37.41], [0.37, 1.04, 35.44], [-4.67, 9.52, 33.43], [0.32, 1.09, 31.5], [-2.51, 11.1, 41.33], [-4.48, 11.37, 39.39], [-2.51, 11.1, 37.41], [-4.47, 11.39, 35.42], [-2.52, 11.14, 33.41], [-4.44, 11.29, 31.26], [-0.32, 12.73, 41.33], [-2.29, 13.0, 39.39], [-0.32, 12.73, 37.41], [-2.3, 13.0, 35.41], [-0.31, 12.72, 33.45], [-2.21, 12.96, 31.4]], "largest_force_eV_per_A": 0.053}, "run_times": ["structure search with the learned potential PET-MAD and D3 (352 atoms): 2,031 s on 16 vCPUs (AMD EPYC).", "r²SCAN+rVV10 potentials and edges of a bulk crystal in our DFT code (32 atoms): 12 s on 16 vCPUs (AMD EPYC).", "HSE06 band edges of a bulk crystal in our DFT code (32 atoms): 13 s on 60 vCPUs (AMD EPYC).", "r²SCAN+rVV10 relaxation of a slab in our DFT code, 5 runs (96 to 352 atoms): 118 to 3,916 s each on 16 vCPUs (AMD EPYC, Intel Xeon).", "r²SCAN+rVV10 single point of a slab in our DFT code, 5 runs (96 to 352 atoms): 72 to 749 s each on 16 vCPUs (AMD EPYC)."]}